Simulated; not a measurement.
{"property": "how strain changes a point defect's energies", "host": "polar Hf0.5Zr0.5O2 with its cations ordered", "formula": "HfZrO4", "defect": "Al on a site of Zr paired with W on a site of Hf", "symbol": "Al_Zr–W_Hf", "method": "Plane-wave PAW DFT, in a supercell of 144 sites with one k-point away from Γ, Gaussian smearing of 0.01 eV and no symmetry, at 0 K and without vibrations, dispersion or spin–orbit coupling. Each charge starts from its own lowest site, structure and spin, which a search of many sites, rebonded shapes and random moves had found in r²SCAN and HSE06, without strain and with an older build. HSE06 relaxed the atoms to 0.005 eV/Å without strain, and to 0.01 at each strain of the series. DD-r²SCAN and r²SCAN each moved the atoms again, without strain. Each method has its own lattice and elastic constants, and its cutoff's middle is 510 eV in HSE06, 570 eV in DD-r²SCAN and 570 eV in r²SCAN. DD-r²SCAN is a dielectric-dependent global hybrid on r²SCAN, whose 20.5% of exact exchange is the inverse of r²SCAN's optical permittivity. Each relaxed cell was searched for lower electronic states, with an open shell's net spin held. A strained one starts from the unstrained structure and magnetic order, so another form may come lower under strain. Dipoles come from the stress less the perfect supercell's, averaged over the defect's own symmetry. Charged formation energies have Kumagai and Oba's correction, with r²SCAN's static permittivity and its slope in the strain. Their dipoles take the band edge's own slope, in place of the program's estimated offset.", "known_error": "Against measurements, and as a share of their mean size, HSE06 missed the volumes of 12 dopants in Si, Ge, GaAs and diamond by 20% on average, the pressure shifts of 16 levels in Si, Ge, GaAs and InP by 19%, and the traceless dipoles of 6 defects in Si and diamond by 26%, with every clear sign right. Most of those levels' shifts are largely the band's own. No other host was checked, and so no oxide or nitride.", "definitions": "Strain and stress are positive in tension. The conventional cell's a lies along x and its b in the plane of x and y, and tensors are listed as xx, yy, zz, yz, xz and xy. The elastic dipole is minus the formation energy's slope in the strain, with the atoms' chemical potentials fixed. The relaxation volume is that energy's slope in the pressure, where 1 Å³ is 6.24 meV/GPa. It's the crystal's change of volume at a fixed number of sites. An atom's listed neighbours are only its nearest, and may leave out bonds that are over about a tenth longer. A charged defect's values depend on where its electrons go, and have the Fermi level tied to the valence band's top unless they name the conduction band. Where a strain splits either edge, dipoles and slopes take its mean, while the series takes the highest valence state and the lowest conduction one. Under biaxial strain the crystal is a film on the named plane with a free face, and under uniaxial stress a bar along the named direction with free sides, both by linear elasticity. The values hold only for the printed form and its copies under the host's symmetry. Any form on an unlike site or along an unlike bond wasn't strained, though it can lie close in energy and have slopes of the other sign.", "notes": ["By the search it can also take the charge -4, -3, -2 and +2, at which it wasn't strained.", "All the methods share a supercell and k-point that needn't have the host's symmetry. Where an unpaired electron has nearly equal orbitals to choose from, that can pick one or turn the dipole.", "At a volume change of +1.5% in HSE06, the charge +1 may have changed its form, as an atom moved 0.33 Å and its energy is 21 meV higher than the stresses account for.", "At a biaxial strain of +1% in HSE06, the charge +1 may have changed its form, as an atom moved 0.34 Å and its energy is 18 meV higher than the stresses account for.", "At a biaxial strain of +2% in HSE06, the charge +1 may have changed its form, as an atom moved 0.40 Å.", "At a biaxial strain of +2% in HSE06, the charge 0 may have changed its form, as an atom moved 0.40 Å and its energy is 62 meV higher than the stresses account for."], "host_crystal": {"space_group": "Pc", "a_b_c_Å": {"HSE06": [5.256, 5.046, 5.072], "DD-r²SCAN": [5.242, 5.034, 5.059], "r²SCAN": [5.265, 5.051, 5.078]}, "β_in_HSE06_degrees": 90.2, "volume_per_atom_Å3": {"HSE06": 11.21, "DD-r²SCAN": 11.13, "r²SCAN": 11.25}, "bulk_modulus_GPa": {"HSE06": 215, "DD-r²SCAN": 227, "r²SCAN": 214}, "elastic_constants_in_HSE06_GPa": {"C11": 370, "C12": 141, "C13": 105, "C22": 415, "C23": 132, "C25": 3, "C33": 406, "C35": 3, "C44": 95, "C46": -2, "C55": 88, "C66": 130}, "band_gap_eV": {"HSE06": 5.63, "DD-r²SCAN": 6.36, "r²SCAN": 4.47}, "gap_under_pressure_meV_per_GPa": {"HSE06": 10.9, "DD-r²SCAN": 13.5, "r²SCAN": 13.0}, "dipole_to_add_per_unit_charge_for_the_conduction_band_in_HSE06_eV": [-0.3, 3.6, 4.3, 0.0, 0.6, 0.0]}, "states": [{"charge": 1, "net_spin_μB": 0, "structure_in_HSE06": {"point_group_within_0.1_Å": "1", "in_words": "One Al has 6 O at 1.90 to 2.10 Å, and lies 0.28 Å from a site of Zr, which in the perfect crystal has 7 neighbours at a mean 2.16 Å. One W has 5 O at 1.82 to 2.03 Å and 2 O at 2.21 to 2.24 Å, and lies on a site of Hf, which in the perfect crystal has 7 neighbours at a mean 2.15 Å. The host's other largest moves are O by 0.40 Å and O by 0.31 Å.", "nearest_atoms_Å": ["Al -1.60 -0.08 1.35", "W 1.60 0.08 -1.36", "O 0.75 -1.40 -1.98", "O 0.50 1.14 -0.30", "O -1.99 -0.97 2.98", "O -0.59 -1.49 0.54", "O 2.48 1.31 -2.55", "O 2.04 -0.88 0.29", "O -3.15 -0.97 0.52", "O -2.22 1.22 -0.02", "O -0.13 0.97 2.27", "O 3.27 -0.88 -1.99", "O -2.69 1.34 2.45", "O 2.92 1.35 -0.12", "O -0.01 1.00 -2.62"]}, "Bader_charges_and_volumes_in_HSE06": "Al +2.59 e and 3.6 Å³; W +3.23 e and 8.5 Å³; the perfect host's Hf +2.78 e and 9.7 Å³; the perfect host's O -1.38 e and 11.9 Å³; the perfect host's Zr +2.74 e and 9.8 Å³", "elastic_dipole_eV": {"HSE06": [-1.8, -17.5, -12.4, -4.2, -3.5, 4.9], "DD-r²SCAN": [-3.7, -18.8, -13.4, -4.6, -3.7, 5.0], "r²SCAN": [-2.4, -16.8, -12.2, -4.3, -3.4, 4.9]}, "relaxation_volume_Å3": {"HSE06": -7.3, "DD-r²SCAN": -8.1, "r²SCAN": -7.5}, "relaxation_volume_with_the_Fermi_level_at_the_conduction_band_Å3": {"HSE06": -5.5, "DD-r²SCAN": -5.9, "r²SCAN": -5.4}, "slopes_of_the_formation_energy": {"meV_per_%_of_biaxial_strain": {"(0 0 1)": {"HSE06": 120, "DD-r²SCAN": 145, "r²SCAN": 119}}, "meV_per_%_of_strain_under_uniaxial_stress": {"[1 0 0]": {"HSE06": -53, "DD-r²SCAN": -42, "r²SCAN": -47}}}}, {"charge": 0, "net_spin_μB": 1, "structure_in_HSE06": {"point_group_within_0.04_Å": "1", "in_words": "One Al has 5 O at 1.81 to 2.06 Å, and lies 0.44 Å from a site of Zr, which in the perfect crystal has 7 neighbours at a mean 2.16 Å. One W has 7 O at 1.92 to 2.24 Å, and lies on a site of Hf, which in the perfect crystal has 7 neighbours at a mean 2.15 Å. The largest moments, in μB, are 0.76 on W.", "nearest_atoms_Å": ["W 0.22 1.28 -1.42", "Al -0.22 -1.29 1.42", "O -0.70 -2.09 2.97", "O 0.71 -2.58 0.46", "O -1.20 0.58 -0.34", "O 1.17 -0.16 2.19", "O -1.79 -1.91 0.44", "O -0.66 2.90 -2.11", "O 1.54 0.18 -0.39", "O 0.70 2.37 0.22", "O -1.35 0.21 2.25", "O 1.20 0.03 -2.73", "O 1.89 2.35 -2.21", "O -1.33 0.36 -2.74"]}, "Bader_charges_and_volumes_in_HSE06": "Al +2.58 e and 3.8 Å³; W +2.91 e and 9.7 Å³", "elastic_dipole_eV": {"HSE06": [-9.8, -14.4, -10.3, -4.7, -3.0, -0.8], "DD-r²SCAN": [-10.8, -15.2, -10.9, -4.8, -3.2, -0.9], "r²SCAN": [-9.9, -14.1, -10.1, -4.6, -2.9, -0.8]}, "relaxation_volume_Å3": {"HSE06": -8.3, "DD-r²SCAN": -8.5, "r²SCAN": -8.3}, "slopes_of_the_formation_energy": {"meV_per_%_of_biaxial_strain": {"(0 0 1)": {"HSE06": 181, "DD-r²SCAN": 195, "r²SCAN": 179}}, "meV_per_%_of_strain_under_uniaxial_stress": {"[1 0 0]": {"HSE06": 40, "DD-r²SCAN": 44, "r²SCAN": 40}}}}, {"charge": -1, "net_spin_μB": 2, "structure_in_HSE06": {"point_group_within_0.04_Å": "1", "in_words": "One W has 7 O at 2.02 to 2.26 Å, and lies on a site of Hf, which in the perfect crystal has 7 neighbours at a mean 2.15 Å. One Al has 6 O at 1.89 to 2.08 Å, and lies 0.30 Å from a site of Zr, which in the perfect crystal has 7 neighbours at a mean 2.16 Å. The host's other largest moves are O by 0.30 Å. The largest moments, in μB, are 1.53 on W.", "nearest_atoms_Å": ["Al 1.04 -0.07 -1.20", "W -1.04 0.07 1.20", "O 0.62 -0.99 0.39", "O 2.06 -1.46 -2.05", "O -0.50 -0.95 -2.07", "O -1.97 -1.58 0.48", "O -0.54 -0.95 2.88", "O 2.50 0.97 -0.25", "O -0.04 1.32 -0.09", "O 0.34 1.30 -2.56", "O -2.44 1.02 2.43", "O 0.15 1.42 2.41", "O -2.62 1.03 -0.08", "O 3.02 1.24 -2.80"]}, "Bader_charges_and_volumes_in_HSE06": "W +2.50 e and 11.0 Å³; Al +2.59 e and 3.6 Å³", "elastic_dipole_eV": {"HSE06": [-5.2, -8.3, -6.8, -4.3, -4.9, 2.6], "DD-r²SCAN": [-6.0, -8.5, -6.7, -4.6, -5.1, 2.6], "r²SCAN": [-5.3, -7.9, -6.3, -4.4, -4.9, 2.6]}, "relaxation_volume_Å3": {"HSE06": -4.8, "DD-r²SCAN": -4.8, "r²SCAN": -4.8}, "relaxation_volume_with_the_Fermi_level_at_the_conduction_band_Å3": {"HSE06": -6.6, "DD-r²SCAN": -7.0, "r²SCAN": -6.9}, "slopes_of_the_formation_energy": {"meV_per_%_of_biaxial_strain": {"(0 0 1)": {"HSE06": 95, "DD-r²SCAN": 104, "r²SCAN": 95}}, "meV_per_%_of_strain_under_uniaxial_stress": {"[1 0 0]": {"HSE06": 18, "DD-r²SCAN": 23, "r²SCAN": 20}}}}], "levels": [{"transition": "(+1/0)", "notes": ["These charges' lowest forms are different centres, on unlike sites, along unlike axes or with their parts exchanged. So this level and its shifts hold only if the defect can move from one to the other."], "above_the_valence_band_eV": {"HSE06": 3.35, "DD-r²SCAN": 3.61, "r²SCAN": 2.73}, "growth_of_its_distance_from_the_valence_band_meV_per_GPa": {"HSE06": -7, "DD-r²SCAN": -3, "r²SCAN": -5}, "growth_of_its_distance_from_the_conduction_band_meV_per_GPa": {"HSE06": 18, "DD-r²SCAN": 16, "r²SCAN": 18}}, {"transition": "(0/-1)", "notes": ["These charges' lowest forms are different centres, on unlike sites, along unlike axes or with their parts exchanged. So this level and its shifts hold only if the defect can move from one to the other."], "above_the_valence_band_eV": {"HSE06": 3.77, "DD-r²SCAN": 4.07, "r²SCAN": 3.09}, "growth_of_its_distance_from_the_valence_band_meV_per_GPa": {"HSE06": 22, "DD-r²SCAN": 23, "r²SCAN": 22}, "growth_of_its_distance_from_the_conduction_band_meV_per_GPa": {"HSE06": -11, "DD-r²SCAN": -9, "r²SCAN": -9}}], "agreement_of_the_methods": "Each of the defect's volumes and slopes has 3 methods. Of the 15 that aren't close to zero, they agree on every sign, and their range is a median 9% of the largest size. They agree on the order of the charges' volumes.", "series_in_HSE06": {"hydrostatic_pressure": {"volume_change_%": [-1.5, 0.0, 1.5], "pressure_GPa": [3.38, 0.0, -3.06], "band_gap_eV": [5.668, 5.627, 5.598], "charge_+1": {"change_in_formation_energy_meV": [-163, 0, 100], "the_same_at_the_conduction_band_meV": [-122, 0, 71], "mean_distance_from_Al_to_its_6_nearest_O_Å": [1.977, 1.984, 1.989], "mean_distance_from_W_to_its_5_nearest_O_Å": [1.921, 1.918, 1.891]}, "charge_0": {"change_in_formation_energy_meV": [-179, 0, 156], "mean_distance_from_Al_to_its_4_nearest_O_Å": [1.887, 1.893, 1.899], "mean_distance_from_W_to_its_6_nearest_O_Å": [2.013, 2.017, 2.02]}, "charge_-1": {"change_in_formation_energy_meV": [-105, 0, 92], "mean_distance_from_W_to_its_7_nearest_O_Å": [2.097, 2.107, 2.118], "mean_distance_from_Al_to_its_6_nearest_O_Å": [1.986, 1.992, 1.997]}, "(+1/0)_between_different_centres_above_the_valence_band_eV": [3.339, 3.354, 3.411], "(0/-1)_between_different_centres_above_the_valence_band_eV": [3.847, 3.774, 3.709]}, "biaxial_strain_on_(0 0 1)": {"strain_%": [-2.0, -1.0, 0.0, 1.0, 2.0], "stress_GPa": [-10.21, -4.89, 0.0, 4.36, 8.01], "volume_change_per_unit_strain": 1.42, "band_gap_eV": [5.648, 5.638, 5.627, 5.625, 5.643], "rise_of_the_valence_top_beyond_its_mean_slope_meV": [0, -1, 0, -4, -19], "charge_+1": {"change_in_formation_energy_meV": [-354, -152, 0, 45, -77], "the_same_at_the_conduction_band_meV": [-333, -140, 0, 43, -60], "mean_distance_from_Al_to_its_6_nearest_O_Å": [1.973, 1.978, 1.984, 1.989, 1.997], "mean_distance_from_W_to_its_5_nearest_O_Å": [1.924, 1.922, 1.918, 1.89, 1.891]}, "charge_0": {"change_in_formation_energy_meV": [-441, -202, 0, 158, 242], "mean_distance_from_Al_to_its_4_nearest_O_Å": [1.878, 1.886, 1.893, 1.899, 1.895], "mean_distance_from_W_to_its_6_nearest_O_Å": [2.008, 2.013, 2.017, 2.019, 1.993]}, "charge_-1": {"change_in_formation_energy_meV": [-274, -116, 0, 76, 111], "mean_distance_from_W_to_its_7_nearest_O_Å": [2.087, 2.097, 2.107, 2.118, 2.13], "mean_distance_from_Al_to_its_6_nearest_O_Å": [1.988, 1.988, 1.992, 1.995, 1.997]}, "(+1/0)_between_different_centres_above_the_valence_band_eV": [3.268, 3.304, 3.354, 3.467, 3.673], "(0/-1)_between_different_centres_above_the_valence_band_eV": [3.941, 3.859, 3.774, 3.692, 3.643], "notes": ["At +2%, the two levels of the charge 0 are in reverse order, so these forms give it no stable range there, though another of its centres might."]}, "uniaxial_stress_along_[1 0 0]": {"strain_%": [-1.0, 0.0, 1.0], "stress_GPa": [-3.24, 0.0, 2.98], "volume_change_per_unit_strain": 0.55, "band_gap_eV": [5.607, 5.627, 5.648], "charge_+1": {"change_in_formation_energy_meV": [40, 0, -71], "the_same_at_the_conduction_band_meV": [20, 0, -50], "mean_distance_from_Al_to_its_6_nearest_O_Å": [1.985, 1.984, 1.983], "mean_distance_from_W_to_its_5_nearest_O_Å": [1.923, 1.918, 1.91]}, "charge_0": {"change_in_formation_energy_meV": [-48, 0, 30], "mean_distance_from_Al_to_its_4_nearest_O_Å": [1.889, 1.893, 1.897], "mean_distance_from_W_to_its_6_nearest_O_Å": [2.016, 2.017, 2.017]}, "charge_-1": {"change_in_formation_energy_meV": [-28, 0, 7], "mean_distance_from_W_to_its_7_nearest_O_Å": [2.103, 2.107, 2.112], "mean_distance_from_Al_to_its_6_nearest_O_Å": [1.993, 1.992, 1.99]}, "(+1/0)_between_different_centres_above_the_valence_band_eV": [3.266, 3.354, 3.455], "(0/-1)_between_different_centres_above_the_valence_band_eV": [3.794, 3.774, 3.75]}}, "run_times": ["HSE06 relaxation and search for lower states of the perfect supercell, in the DFT code (144 atoms): 38 s on one H100.", "HSE06 relaxation and search for lower states, in the DFT code, 3 runs (144 atoms): 39 to 44 s each on one H100.", "HSE06 relaxations and searches for lower states under strain of the perfect supercell, in the DFT code, 2 runs (144 atoms): 71 to 140 s each on one H200.", "HSE06 relaxations and searches for lower states under strain of the perfect supercell, in the DFT code (144 atoms): 72 s on one H100.", "HSE06 relaxations and searches for lower states under strain, in the DFT code, 3 runs (144 atoms): 232 to 322 s each on one H100.", "DD-r²SCAN relaxation and search for lower states of the perfect supercell, in the DFT code (144 atoms): 51 s on one H100.", "DD-r²SCAN relaxation and search for lower states, in the DFT code, 3 runs (144 atoms): 50 to 74 s each on one H100.", "r²SCAN relaxation and search for lower states of the perfect supercell, in the DFT code (144 atoms): 185 s on 8 vCPUs (AMD EPYC).", "r²SCAN relaxation and search for lower states, in the DFT code, 3 runs (144 atoms): 312 to 518 s each on 8 vCPUs (AMD EPYC 9755)."]}